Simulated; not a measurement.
{"material": "I-4 BPO₄(100) on Fm-3m PbSe(100)", "family": "junctions of semiconductors and insulators", "design": {"substrate": "PbSe", "film": "BPO4", "fit": 1}, "method": "One abrupt interface between two stoichiometric slabs in vacuum, at 0 K, with the film strained to the substrate. Indices are on the axes of each space group's standard setting. Each crystal was relaxed beforehand in r²SCAN+rVV10 in VASP. The learned potential PET-MAD ranked its faces and endings, and with D3 chose the arrangement, and but for magnetic metals and some other magnets set the film's thinning and inner displacements and each slab's far face, which DFT holds as they are. r²SCAN+rVV10 in our DFT code (PAW, 480 eV, dipole correction) relaxed up to 6 Å on each side of the interface, and the same atoms of each slab alone, for up to three pairs of endings. The values are those of the pair with the highest work of separation less the cost of its two cuts, which is the potential's less what the bare slabs gain in DFT. Band edges are those of the unstrained bulk crystals in HSE06, plus any spin–orbit shift, lined up by the atoms' potentials in each slab's middle, and followed to the interface along any field there. The spin–orbit shifts of PbSe are HSE06's own, on that build. They're how far the whole zone's edges move, against the mean potential, when the coupling is turned on.", "check_against_measurements": {"summary": "The valence offsets were compared with published measurements on 103 pairs, whatever face was measured, and the conduction offsets on 40, many of them derived from measured gaps. They were 0.91 and 0.93 eV off (root mean square). Half of the valence offsets were within 0.38 eV, but 19 missed by over 1 eV, and the worst by 3.9 eV. Sorted afterwards, those with a face that is said to be made neutral by a partly filled plane, or with a warning of a field, did no better than predicting no change, and those with a gap of over 6 eV were about 1.2 eV off. The work and the dipole are unchecked. About a fifth of the library was added after this comparison: most of its magnets, ordered alloys and semimetals, every crystal of over 24 atoms, and those with Pr, Nd or a noble gas.", "properties": {"valence offset": {"bar": "missed, with a mean error in a change of 0.92 eV, against a bar of 0.35 and 1.76 for predicting no change", "least_change_taken_as_resolved": "0.95 eV"}, "conduction offset": {"bar": "missed, with a mean error in a change of 0.70 eV, against a bar of 0.35 and 1.42 for predicting no change", "least_change_taken_as_resolved": "0.95 eV"}}}, "known_limit": "Our DFT code often warns that a k-mesh, which is shifted off Γ, lacks the crystal's symmetry. For 107 bulk crystals with that warning, the HSE06 gaps were within 0.1 eV of VASP's. Its effect on the slabs is untested.", "warnings": ["Nothing tests how far the two crystals would react in time, or whether this interface could be grown. Other faces, endings or oxygen contents can give very different values."], "caution": "Some of these results are doubtful; see the notes after them.", "substrate": {"formula": "PbSe", "space_group": "Fm-3m", "lattice_lengths_A": [6.145, 6.145, 6.145], "face": "(100)", "cells_in_the_ending": 1, "outer_planes_before_relaxing": "PbSe, PbSe at 3.1 Å", "on_the_relaxed_bare_face": "each element's outermost atom lies at a depth of 0.0 Å for Se and 0.0 Å for Pb", "hse06_gap_eV": 0.15, "r2scan_rvv10_gap_without_spin_orbit_coupling_eV": 0.57, "spin_orbit_coupling_included": true, "bare_ionisation_energy_eV": 4.46, "bare_electron_affinity_eV": 4.3}, "film": {"formula": "BPO4", "space_group": "I-4", "lattice_lengths_A": [4.308, 4.308, 6.648], "face": "(100)", "cells_in_the_ending": 1, "outer_planes_before_relaxing": "O, O at 0.5 Å, BP at 1.1 Å, O at 1.7 Å (the cut goes through a plane of O₂, and leaves it partly filled, with O)", "on_the_relaxed_bare_face": "each element's outermost atom lies at a depth of 0.0 Å for O, 1.0 Å for P and 1.4 Å for B", "note": "The lattice lengths are the unstrained crystal's, and the bare levels the strained film's.", "hse06_gap_eV": 9.64, "r2scan_rvv10_gap_without_spin_orbit_coupling_eV": 8.28, "spin_orbit_coupling_included": false, "bare_ionisation_energy_eV": 11.63, "bare_electron_affinity_eV": 1.99}, "fit": "2 cells of BPO₄(100) on 3 of PbSe(100), with [010] along [011], in 56.6 Å² and 156 atoms; the film is strained by +0.9% and −2.0% in the plane and +0.9% along its normal", "values": {"valence_offset_eV": -7.34, "conduction_offset_eV": 2.14, "work_of_separation_J_per_m2": 0.23, "shortest_distance_across_A": 2.93, "interface_dipole_eV": -0.17, "alignment": "straddling (type I), with the lower conduction edge in PbSe and the higher valence edge in PbSe"}, "standard_errors": {}, "definitions": {"valence_offset_eV": "The film's valence edge less the substrate's.", "conduction_offset_eV": "The film's conduction edge less the substrate's.", "work_of_separation_J_per_m2": "The energy to part the interface into two relaxed slabs, with the film still strained.", "shortest_distance_across_A": "The shortest distance between an atom of the substrate and one of the film.", "interface_dipole_eV": "How far joining raises the film's levels against the substrate's, from where a common vacuum level puts them."}, "search": ["the learned potential PET-MAD, with D3's dispersion, relaxed 32 placings, and has a work of separation of 0.57 J/m² for this one", "PbSe ends, before relaxing and in one cell of its face, in PbSe, PbSe at 3.1 Å", "BPO₄ ends, before relaxing and in one cell of its face, in O, O at 0.5 Å, BP at 1.1 Å, O at 1.7 Å (the cut goes through a plane of O₂, and leaves it partly filled, with O)"], "other_endings": [], "bonding": "shortest distance across 2.93 Å (O–Pb, the film's atom first); contacts within 1.17 times their covalent radii and 0.7 Å of both atoms' shortest: none", "structure": {"cell_A": [[4.345, 0.0, 0.0], [0.0, 13.036, 0.0], [0.0, 0.0, 57.6]], "symbols": "Pb Se Pb Se Pb Se Pb Se Pb Se Pb Se Pb Se Pb Se Pb Se Pb Se Pb Se Pb Se Pb Se Pb Se Pb Se Pb Se Pb Se Pb Se Pb Se Pb Se Pb Se Pb Se Pb Se Pb Se O O B P O O O O B P O O O O B P O O O O B P O O O O B P O O O O B P O O O O B P O O O O B P O O O O B P O O O O B P O O O O B P O O O O B P O O O O B P O O O O B P O O O O B P O O O O B P O O O O B P O O O O B P O O", "substrate_atoms": 48, "positions_from_the_learned_potential_A": [[2.17, 2.17, 6.9], [4.34, 13.03, 6.88], [4.34, 13.04, 9.78], [2.17, 2.17, 9.79], [2.17, 2.17, 12.99], [0.0, 0.0, 12.99], [0.0, 0.0, 16.06], [2.17, 2.17, 16.06], [2.17, 2.17, 19.14], [0.0, 0.0, 19.14], [0.0, 0.0, 22.21], [2.17, 2.17, 22.21], [2.17, 2.12, 25.4], [4.34, 13.02, 25.34], [4.33, 0.02, 28.44], [2.18, 2.19, 28.24], [2.17, 6.52, 6.9], [4.34, 4.34, 6.88], [4.34, 4.34, 9.78], [2.17, 6.51, 9.79], [2.17, 6.52, 12.99], [0.0, 4.35, 12.99], [0.0, 4.35, 16.06], [2.17, 6.52, 16.06], [2.17, 6.52, 19.14], [0.0, 4.35, 19.14], [0.0, 4.35, 22.21], [2.17, 6.52, 22.21], [2.17, 6.55, 25.39], [4.34, 4.34, 25.34], [0.01, 4.32, 28.23], [2.17, 6.51, 28.25], [2.17, 10.86, 6.9], [4.34, 8.68, 6.88], [4.34, 8.69, 9.78], [2.17, 10.86, 9.79], [2.17, 10.86, 12.99], [0.0, 8.69, 12.99], [0.0, 8.69, 16.06], [2.17, 10.86, 16.06], [2.17, 10.86, 19.14], [0.0, 8.69, 19.14], [0.0, 8.69, 22.21], [2.17, 10.86, 22.21], [2.17, 10.86, 25.5], [4.34, 8.69, 25.34], [4.32, 8.59, 28.4], [2.18, 10.88, 28.38], [1.07, 7.36, 50.72], [3.57, 9.1, 50.18], [2.72, 9.74, 49.31], [0.47, 8.24, 49.73], [1.43, 9.41, 49.16], [3.24, 4.23, 48.52], [4.24, 7.61, 48.42], [1.53, 5.93, 48.03], [0.48, 6.77, 47.42], [2.63, 5.11, 47.39], [3.78, 5.93, 46.81], [1.11, 7.53, 46.33], [2.03, 4.28, 46.26], [3.69, 9.18, 45.83], [2.65, 9.99, 45.2], [0.48, 8.36, 45.21], [1.59, 9.2, 44.58], [3.27, 4.26, 44.15], [4.2, 7.52, 44.09], [1.53, 5.94, 43.65], [0.48, 6.73, 43.03], [2.65, 5.1, 43.03], [3.76, 5.94, 42.41], [1.1, 7.52, 41.97], [2.03, 4.26, 41.92], [3.71, 9.2, 41.48], [2.65, 9.99, 40.86], [0.48, 8.36, 40.86], [1.59, 9.2, 40.24], [3.27, 4.26, 39.8], [4.2, 7.52, 39.74], [1.53, 5.94, 39.31], [0.48, 6.73, 38.69], [2.65, 5.1, 38.69], [3.76, 5.94, 38.06], [1.1, 7.52, 37.63], [2.03, 4.26, 37.57], [3.71, 9.2, 37.13], [2.64, 9.99, 36.54], [0.48, 8.36, 36.52], [1.61, 9.19, 35.88], [3.27, 4.29, 35.46], [4.19, 7.56, 35.36], [1.5, 5.94, 34.91], [0.45, 6.77, 34.31], [2.65, 5.13, 34.36], [3.75, 5.95, 33.68], [1.05, 7.57, 33.25], [2.04, 4.25, 33.21], [3.9, 9.45, 32.66], [2.6, 9.79, 32.48], [0.51, 8.33, 32.03], [1.77, 9.16, 31.58], [4.25, 7.61, 30.91], [1.07, 0.85, 50.72], [3.57, 2.59, 50.18], [2.72, 3.22, 49.31], [0.47, 1.72, 49.73], [1.43, 2.89, 49.16], [3.24, 10.75, 48.52], [4.24, 1.1, 48.42], [1.53, 12.45, 48.03], [0.48, 0.25, 47.42], [2.63, 11.63, 47.39], [3.78, 12.45, 46.81], [1.11, 1.01, 46.33], [2.03, 10.8, 46.26], [3.69, 2.66, 45.83], [2.65, 3.47, 45.2], [0.48, 1.84, 45.21], [1.59, 2.68, 44.58], [3.27, 10.78, 44.15], [4.2, 1.0, 44.09], [1.53, 12.46, 43.65], [0.48, 0.21, 43.03], [2.65, 11.62, 43.03], [3.76, 12.46, 42.41], [1.1, 1.0, 41.97], [2.03, 10.78, 41.92], [3.71, 2.68, 41.48], [2.65, 3.47, 40.86], [0.48, 1.84, 40.86], [1.59, 2.68, 40.24], [3.27, 10.78, 39.8], [4.2, 1.0, 39.74], [1.53, 12.46, 39.31], [0.48, 0.21, 38.69], [2.65, 11.62, 38.69], [3.76, 12.46, 38.06], [1.1, 1.0, 37.63], [2.03, 10.78, 37.57], [3.71, 2.68, 37.13], [2.64, 3.47, 36.54], [0.48, 1.85, 36.52], [1.61, 2.67, 35.88], [3.28, 10.81, 35.47], [4.19, 1.04, 35.37], [1.51, 12.47, 34.95], [0.47, 0.25, 34.33], [2.67, 11.66, 34.38], [3.77, 12.47, 33.7], [1.08, 1.05, 33.28], [2.05, 10.79, 33.23], [3.84, 2.84, 32.65], [2.55, 3.22, 32.47], [0.48, 1.74, 32.04], [1.71, 2.61, 31.57], [4.24, 0.93, 30.97]], "relaxed_positions_A": [[2.17, 2.17, 6.9], [4.34, 13.03, 6.88], [4.34, 13.04, 9.78], [2.17, 2.17, 9.79], [2.17, 2.17, 12.99], [0.0, 0.0, 12.99], [0.0, 0.0, 16.06], [2.17, 2.17, 16.06], [2.17, 2.17, 19.14], [0.0, 0.0, 19.14], [0.0, 0.0, 22.21], [2.17, 2.17, 22.21], [2.16, 2.15, 25.36], [4.34, 13.02, 25.35], [4.3, 0.0, 28.28], [2.18, 2.18, 28.26], [2.17, 6.52, 6.9], [4.34, 4.34, 6.88], [4.34, 4.34, 9.78], [2.17, 6.51, 9.79], [2.17, 6.52, 12.99], [0.0, 4.35, 12.99], [0.0, 4.35, 16.06], [2.17, 6.52, 16.06], [2.17, 6.52, 19.14], [0.0, 4.35, 19.14], [0.0, 4.35, 22.21], [2.17, 6.52, 22.21], [2.16, 6.52, 25.36], [4.34, 4.34, 25.36], [-0.03, 4.35, 28.22], [2.17, 6.5, 28.28], [2.17, 10.86, 6.9], [4.34, 8.68, 6.88], [4.34, 8.69, 9.78], [2.17, 10.86, 9.79], [2.17, 10.86, 12.99], [0.0, 8.69, 12.99], [0.0, 8.69, 16.06], [2.17, 10.86, 16.06], [2.17, 10.86, 19.14], [0.0, 8.69, 19.14], [0.0, 8.69, 22.21], [2.17, 10.86, 22.21], [2.16, 10.86, 25.41], [4.34, 8.69, 25.35], [4.29, 8.63, 28.24], [2.19, 10.86, 28.39], [1.07, 7.39, 50.75], [3.57, 9.13, 50.22], [2.72, 9.76, 49.35], [0.47, 8.26, 49.77], [1.43, 9.43, 49.19], [3.24, 4.26, 48.55], [4.24, 7.64, 48.45], [1.53, 5.96, 48.06], [0.48, 6.79, 47.46], [2.63, 5.14, 47.42], [3.78, 5.96, 46.84], [1.11, 7.55, 46.36], [2.03, 4.31, 46.29], [3.69, 9.2, 45.86], [2.65, 10.01, 45.24], [0.48, 8.38, 45.24], [1.59, 9.22, 44.62], [3.27, 4.28, 44.18], [4.2, 7.54, 44.12], [1.53, 5.96, 43.69], [0.48, 6.76, 43.06], [2.65, 5.12, 43.06], [3.76, 5.96, 42.44], [1.1, 7.54, 42.01], [2.03, 4.29, 41.95], [3.71, 9.22, 41.51], [2.65, 10.01, 40.89], [0.48, 8.38, 40.89], [1.59, 9.22, 40.27], [3.27, 4.28, 39.83], [4.2, 7.54, 39.78], [1.53, 5.96, 39.34], [0.48, 6.76, 38.72], [2.65, 5.12, 38.72], [3.76, 5.96, 38.1], [1.1, 7.54, 37.66], [2.03, 4.29, 37.6], [3.71, 9.22, 37.17], [2.65, 10.01, 36.55], [0.47, 8.38, 36.54], [1.61, 9.2, 35.92], [3.27, 4.31, 35.5], [4.18, 7.55, 35.42], [1.51, 5.95, 34.95], [0.46, 6.79, 34.33], [2.66, 5.14, 34.36], [3.76, 5.96, 33.72], [1.07, 7.64, 33.35], [2.06, 4.26, 33.24], [3.92, 9.48, 32.63], [2.61, 9.77, 32.44], [0.51, 8.3, 32.05], [1.78, 9.1, 31.59], [4.23, 7.46, 31.05], [1.07, 0.87, 50.75], [3.57, 2.61, 50.22], [2.72, 3.24, 49.35], [0.47, 1.74, 49.77], [1.43, 2.91, 49.19], [3.24, 10.77, 48.55], [4.24, 1.12, 48.45], [1.53, 12.48, 48.06], [0.48, 0.27, 47.46], [2.63, 11.65, 47.42], [3.78, 12.47, 46.84], [1.11, 1.03, 46.36], [2.03, 10.82, 46.29], [3.69, 2.69, 45.86], [2.65, 3.49, 45.24], [0.48, 1.86, 45.24], [1.59, 2.71, 44.62], [3.27, 10.8, 44.18], [4.2, 1.03, 44.12], [1.53, 12.48, 43.69], [0.48, 0.24, 43.06], [2.65, 11.64, 43.06], [3.76, 12.48, 42.44], [1.1, 1.03, 42.01], [2.03, 10.8, 41.95], [3.71, 2.71, 41.51], [2.65, 3.5, 40.89], [0.48, 1.87, 40.89], [1.59, 2.71, 40.27], [3.27, 10.8, 39.83], [4.2, 1.03, 39.78], [1.53, 12.48, 39.34], [0.48, 0.24, 38.72], [2.65, 11.64, 38.72], [3.76, 12.48, 38.1], [1.1, 1.03, 37.66], [2.03, 10.8, 37.6], [3.71, 2.71, 37.17], [2.65, 3.49, 36.55], [0.47, 1.86, 36.54], [1.61, 2.69, 35.92], [3.27, 10.82, 35.49], [4.18, 1.03, 35.42], [1.51, 12.46, 34.95], [0.47, 0.27, 34.33], [2.66, 11.65, 34.36], [3.76, 12.48, 33.73], [1.07, 1.11, 33.36], [2.06, 10.78, 33.23], [3.89, 2.93, 32.63], [2.59, 3.23, 32.46], [0.5, 1.76, 32.05], [1.75, 2.59, 31.6], [4.23, 0.9, 31.07]], "largest_force_eV_per_A": 0.072}, "notes_on_the_results": {"warnings": ["Spin–orbit coupling may close or invert PbSe's gap, so its edges may be out by a few tenths of an eV.", "BPO₄'s bare levels, and so the dipole, are those of its partly filled plane, and may be far from a real surface's. So may the line-up, where the crystals hardly bond.", "The comparison with measurements had no search of the whole zone, and took every spin–orbit shift from r²SCAN, so it doesn't test how the edges of PbSe are found here."]}, "run_times": ["structure search with the learned potential PET-MAD and D3 (156 atoms): 568 s on 16 vCPUs (AMD EPYC).", "r²SCAN+rVV10 potentials and edges of a bulk crystal in our DFT code, 2 runs (2 to 6 atoms): 4 to 7 s each on 16 vCPUs (AMD EPYC).", "HSE06 band edges of a bulk crystal in our DFT code, 2 runs (2 to 6 atoms): 6 to 7 s each on 16 vCPUs (AMD EPYC).", "r²SCAN+rVV10 relaxation of a slab in our DFT code, 3 runs (48 to 156 atoms): 50 to 1,256 s each on 16 vCPUs (Intel Xeon).", "r²SCAN+rVV10 single point of a slab in our DFT code, 3 runs (48 to 156 atoms): 23 to 167 s each on 16 vCPUs (AMD EPYC, Intel Xeon).", "HSE06 band edges of PbSe, at listed points and over the zone, in our DFT code (2 atoms): 9 s on 16 vCPUs (Intel Xeon).", "HSE06 band edges of PbSe over the zone, without and with spin–orbit coupling, each started from r²SCAN, in our DFT code (2 atoms): 41 s on 16 vCPUs (Intel Xeon).", "HSE06 band edges of BPO₄, at listed points and over the zone, in our DFT code (6 atoms): 12 s on 16 vCPUs (Intel Xeon)."]}